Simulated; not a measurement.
{"series": "Adsorption of OHx on hydroxylated hexagonal La₂O₃(0001), with 10.0 OH per nm²", "what_changes": "the number of H", "about": "These values are gathered from the members' own records, and the series may have further members that aren't given here. A pair of members is compared in the methods that have both. The methods disagree on it if two put it in opposite orders, each by more than any stated margin, and it's otherwise too close to tell if one is within that margin. Signs are counted likewise. A percentage is null where the mean size is within the margin. Agreement between methods doesn't show that they're right.", "quantities": [{"quantity": "adsorption energy, in eV", "methods_and_checks": ["Plane-wave PAW DFT, with one adsorbate in a periodic slab's cell. A learned potential proposed the poses, r²SCAN+rVV10 relaxed the best, and the other functionals took its lowest structure, which they relaxed again on metals and left as it was elsewhere, so another form may be lower in them. Each value is for the lowest structure found in which the adsorbate stays whole, counted from the clean slab and the free adsorbate, and is negative for binding. A member that reacted in every start, or in effect in its lowest structure, is missing. Reactions weren't searched for and no barrier was calculated, so a member with no remark on a lower product may be only metastable too. Members can also differ in their cell, as each one's coverage shows, and unlike surfaces in their slab's thickness and in how fully they're ended."], "members": [{"member": "O", "note": "0.8 per nm²; O bonded to the surface's La at 2.23 Å, with 3 La–O bonds of the slab opened, reaching below the outermost atoms; counted from a metastable form of the clean slab; its class is unchecked against measurements", "r²SCAN+rVV10": -1.6, "rev-vdW-DF2": -1.87, "RPBE-D3": -1.45, "HSE06-D3": -0.99, "ωB97M-V": -0.82}, {"member": "OH", "note": "0.8 per nm²; O bonded to the surface's La at 2.48 Å, hydrogen-bonded; counted from a metastable form of the clean slab; its class is unchecked against measurements", "r²SCAN+rVV10": -1.91, "rev-vdW-DF2": -2.01, "RPBE-D3": -1.59, "HSE06-D3": -1.7, "ωB97M-V": -1.66}, {"member": "H2O", "note": "0.8 per nm²; O bonded to the surface's La at 2.81 Å, hydrogen-bonded; counted from a metastable form of the clean slab; its class is unchecked against measurements", "r²SCAN+rVV10": -0.96, "rev-vdW-DF2": -0.85, "RPBE-D3": -0.74, "HSE06-D3": -0.91, "ωB97M-V": -0.85}], "agreement": {"margin": 0.05, "all methods": {"on_each_member's_sign": {"agree": 3, "disagree": 0}, "on_each_pair's_order": {"agree": 2, "disagree": 0, "too_close_to_tell": 1}}, "rev-vdW-DF2 against r²SCAN+rVV10": {"on_each_member's_sign": {"agree": 3, "disagree": 0}, "on_each_pair's_order": {"agree": 3, "disagree": 0}, "mean_difference": -0.0867, "mean_absolute_difference_as_percent_of_the_mean_size": 10.7, "mean_absolute_difference_in_changes_between_members_as_percent_of_their_mean_size": 40.0}, "RPBE-D3 against r²SCAN+rVV10": {"on_each_member's_sign": {"agree": 3, "disagree": 0}, "on_each_pair's_order": {"agree": 3, "disagree": 0}, "mean_difference": 0.23, "mean_absolute_difference_as_percent_of_the_mean_size": 15.4, "mean_absolute_difference_in_changes_between_members_as_percent_of_their_mean_size": 17.9}, "HSE06-D3 against r²SCAN+rVV10": {"on_each_member's_sign": {"agree": 3, "disagree": 0}, "on_each_pair's_order": {"agree": 3, "disagree": 0}, "mean_difference": 0.29, "mean_absolute_difference_as_percent_of_the_mean_size": 19.5, "mean_absolute_difference_in_changes_between_members_as_percent_of_their_mean_size": 58.9}, "ωB97M-V against r²SCAN+rVV10": {"on_each_member's_sign": {"agree": 3, "disagree": 0}, "on_each_pair's_order": {"agree": 2, "disagree": 0, "too_close_to_tell": 1}, "mean_difference": 0.38, "mean_absolute_difference_as_percent_of_the_mean_size": 25.5, "mean_absolute_difference_in_changes_between_members_as_percent_of_their_mean_size": 70.5}}}]}